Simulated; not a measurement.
{"formula": "Ra2PbThO6", "space_group": "R-3", "property": "effective masses", "method": {"name": "r²SCAN without spin–orbit coupling or phonons, as the bare bands' conductivity masses, averaged over each edge's carriers at 300 K", "program": "The DFT code and BoltzTraP2 26.3.1", "known_error": "We have no test on the bands of thorium, whose masses depend strongly on the functional."}, "notes": ["A carrier's mass is the harmonic mean over directions.", "The distance to the next band is the least at one k-point, among the states within 0.1 eV of the edge.", "In reality an actinide's 5f bands are much changed by spin–orbit coupling and by correlation, which are left out, so the figures for any edge that is made of them are only a rough guide.", "Coordinates of k are in the reciprocal axes of the conventional cell.", "The remaining notes are on the crystal's structure and ground state.", "Nearly all the compounds of Ra from which the hull is built are copies of like elements' compounds, so a missing competing phase is likelier than usual.", "The gap in r²SCAN is typically 20 to 30% too narrow, by our tests.", "With spin–orbit coupling a gap in r²SCAN is usually too narrow, so it needn't be nearer the real one than the gap without."], "caution": "Some of these results are doubtful; see the notes after them.", "structure": {"cell": {"a": 6.302, "c": 15.339}, "sites": [["Ra", "6c", 0, 0, 0.2494], ["Pb", "3a", 0, 0, 0], ["Th", "3b", 0, 0, 0.5], ["O", "18f", 0.008, 0.4641, 0.7485]], "relaxed_in": "r²SCAN", "starting_structure": "a guess, made by putting other elements into another crystal's structure, with its cell estimated from like compounds, by learned potentials and a fit to DFT's volumes"}, "values": {"electron_mass_mₑ": 0.54, "electron_masses_by_direction_mₑ": {"in the ab plane": 0.55, "along c": 0.54}, "electron_density_of_states_mass_mₑ": 1.1, "effective_density_of_conduction_states_at_300_K_per_cm3": 2.9e+19, "conduction_bottom_at": "zone-boundary point k = (0, 0.5, 1)", "distance_to_the_next_conduction_band_eV": 2.49, "hole_mass_mₑ": 1.0, "hole_masses_by_direction_mₑ": {"in the ab plane": 1.1, "along c": 0.94}, "hole_density_of_states_mass_mₑ": 7.0, "effective_density_of_valence_states_at_300_K_per_cm3": 4.7e+20, "valence_top_at": "zone-boundary point k = (0, 0, 1.5)", "distance_to_the_next_valence_band_eV": 0.0}, "ground_state": {"method": "r²SCAN", "program": "dft", "energy_above_hull_meV_per_atom": 8, "magnetic_order": "none"}, "notes_on_the_results": {"notes": ["Two bands meet at the valence top, to within 5 meV.", "HSE06 puts the conduction bottom at Γ, so the electrons' masses may differ from these."]}, "run_times": {"this_property": ["r²SCAN single point with band energies, 3 runs (10 atoms, 4×4×4 k-mesh): from 12 s (bands at 1 k-point) to 24 s (bands at 77 k-points) on 4 vCPUs (Intel Xeon), summing to 58 s.", "r²SCAN single point with band energies, 4 runs (10 atoms, 4×4×4 k-mesh): from 13 s (bands at 266 k-points) to 20 s (bands at 320 k-points) on 16 vCPUs (Intel Xeon), summing to 68 s.", "BoltzTraP2, band interpolation and Boltzmann transport (10 atoms, 3 bands, 654 irreducible k-points): 31 s on 4 vCPUs (AMD EPYC).", "Together these used 24 vCPU-minutes."]}}